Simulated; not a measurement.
{"formula": "BiRe3O12", "space_group": "R3c", "property": "orbital make-up of the electronic states", "method": {"name": "r²SCAN, with Löwdin's projections of the states", "program": "our DFT code", "known_error": "In our tests on 61 crystals, our DFT code and VASP agreed within 0.05 eV on a centre and 1 point on a share nine times in ten, but another choice of orbitals often changes a share by 10 to 60% of itself, and typically moves a centre by 0.1 eV, or by 0.3 for an early metal's d and 0.7 for a metal's p."}, "notes": ["Our DFT code projects the states on free atoms' orbitals, made orthogonal by Löwdin's method, and our own script averages over energy, so counts and shares are approximate.", "A shell's centre is the mean energy of the middle 80% of its filled states, over all its element's atoms, and its marks are the means around their 10% and 90% points. Its count includes its share of the bonds, so a formally empty shell has one too.", "What a shell has below the lowest energy that is counted, as in the 2s bands of N, O and F, is left out, so its count can be short.", "Energies are from the valence-band top, and states are counted down to −12 eV, or −17 for Bi 6s. A shell may have gaps between its marks, so its centre is a mean and needn't be a level. Weight in a distant band can pull a mark far out, and the centre too.", "The shares of the highest filled and the lowest empty state are means over any states that are degenerate with them. Those within 0.3 eV can differ, since a flatter band nearby can outweigh that state.", "The rest of the states lies in shells that aren't named, such as most elements' outer s, or in no orbital, as between the atoms. Most metals' empty p shells aren't projected on, so their neighbours' counts and shares take in part of that weight.", "These states are calculated without spin–orbit coupling, which would split Bi 6p and Re 5d.", "The remaining notes are on the crystal's structure and ground state.", "With spin–orbit coupling a gap in r²SCAN is usually too narrow, so it needn't be nearer the real one than the gap without."], "caution": "The crystal's structure or ground state is in some doubt; see the notes after the results.", "values": {"filled_shells": {"Bi 6s": {"electrons_per_atom": 1.8, "centre_eV": -7.29, "lower_mark_eV": -9.3, "upper_mark_eV": -0.1}, "Bi 6p": {"electrons_per_atom": 1.0, "centre_eV": -4.39, "lower_mark_eV": -5.3, "upper_mark_eV": -1.5}, "Re 5d": {"electrons_per_atom": 3.9, "centre_eV": -4.2, "lower_mark_eV": -5.0, "upper_mark_eV": -3.5}, "O 2p": {"electrons_per_atom": 4.7, "centre_eV": -2.12, "lower_mark_eV": -4.6, "upper_mark_eV": -0.5}}, "shares_within_0.3_eV_of_the_valence_band_top_percent": {"O 2p": 78, "Bi 6s": 15, "Re 5d": 2, "the rest": 5}, "shares_within_0.3_eV_of_the_conduction_band_bottom_percent": {"Re 5d": 44, "O 2p": 36, "Bi 6p": 13, "the rest": 7}, "shares_of_the_highest_filled_state_percent": {"O 2p": 81, "Bi 6s": 13, "Re 5d": 3, "the rest": 3}, "shares_of_the_lowest_empty_state_percent": {"Re 5d": 42, "O 2p": 33, "Bi 6p": 18, "the rest": 8}}, "structure": {"cell": {"a": 8.873, "c": 32.017}, "sites": [["Bi", "6a", 0, 0, 0], ["Re", "18b", 0.0469, 0.3704, 0.0766], ["O", "18b", 0.0896, 0.5331, 0.5513], ["O", "18b", 0.0849, 0.234, 0.0434], ["O", "18b", 0.0709, 0.238, 0.7568], ["O", "18b", 0.1725, 0.424, 0.1226]], "relaxed_in": "r²SCAN", "starting_structure": "a guess, made by putting other elements into another crystal's structure, and relaxing or resizing it with learned potentials"}, "ground_state": {"method": "r²SCAN", "program": "our DFT code", "energy_above_hull_meV_per_atom": 0, "magnetic_order": "none"}, "notes_on_the_results": {"notes": ["The remaining notes are on the crystal's structure and ground state.", "The crystal's relaxation moved far from the starting structure.", "The ground state's band edges weren't searched for again with spin–orbit coupling, so its gap with that may be too wide.", "Without spin–orbit coupling, a wide gap in r²SCAN of an oxide of Bi is typically within about 10% of the measured edge of absorption."]}, "run_times": {"this_property": ["Our DFT code, r²SCAN single point with density of states (32 atoms, 4×4×4 k-mesh, 8×8×8 k-mesh for the density of states): 1.9 min on 16 vCPUs (AMD EPYC)."]}}